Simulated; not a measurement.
{"material": "P4/mmm TiAl(101) on Fm-3m SrPo(100)", "family": "metals on semiconductors and insulators", "design": {"substrate": "SrPo", "film": "TiAl", "fit": 1}, "method": "One abrupt interface between two stoichiometric slabs in vacuum, at 0 K, with the film strained to the substrate. Indices are on the axes of each space group's standard setting. Each crystal was relaxed beforehand in r²SCAN+rVV10 in VASP. The learned potential PET-MAD ranked its faces and endings, and with D3 chose the arrangement, and but for magnetic metals and some other magnets set the film's thinning and inner displacements and each slab's far face, which DFT holds as they are. r²SCAN+rVV10 in our DFT code (PAW, 480 eV, dipole correction) relaxed up to 6 Å on each side of the interface, and the same atoms of each slab alone, for up to three pairs of endings. The values are those of the pair with the highest work of separation less the cost of its two cuts, which is the potential's less what the bare slabs gain in DFT. Band edges are those of the unstrained bulk crystals in HSE06, plus any spin–orbit shift from r²SCAN in VASP, lined up by the atoms' potentials in each slab's middle, and followed to the interface along any field there.", "check_against_measurements": {"summary": "The barriers were compared with published measurements on 249 pairs, whatever face was measured and with a pair's two barriers related by its measured gap, and were 0.45 eV off for electrons and 0.53 for holes (root mean square), with the largest misses on wide gaps. Their differences between two substrates under one metal beat predicting none, though for electrons only narrowly without the gaps of over 5 eV, but those between two metals on one substrate didn't: they were 0.44 eV off against 0.38, though 70% of those measured at 0.2 eV or more had the right sign. The works were compared with those of 62 pairs, mostly from liquid drops on ceramics or glass and then raised by 28% (the median by which the solid metals' calculated surface energies exceed their liquids' measured surface tensions), and were 0.76 J/m² too high on average, most of all on nitrides, SiC and diamond, and their differences were worse than predicting none (1.04 against 0.54 J/m²). The dipole is unchecked. Where two metals' barriers were calculated to differ by 0.65 eV or more, the measured difference was typically a third of that, so a ranking of metals is the calculation's, and may not hold in real contacts. The 25 electron barriers that were calculated at 0.6 eV or less, with 1.5 eV or more for holes, were 0.5 eV too low on average. About a fifth of the library was added after this comparison: most of its magnets, ordered alloys and semimetals, every crystal of over 24 atoms, and those with Pr, Nd or a noble gas. Eleven electron barriers with those metals, seven of them Cr's, were then 0.77 eV off, or 0.43 without Cr on BN, which was 2.2 eV too low. Three more were stopped unfinished.", "properties": {"electron barrier": {"bar": "missed, with an error in a change of substrate of 0.63 eV, against a bar of 0.40 and 1.31 for predicting no change", "least_change_taken_as_resolved": "0.65 eV"}, "hole barrier": {"bar": "missed, with an error in a change of substrate of 0.80 eV, against a bar of 0.40 and 1.71 for predicting no change", "least_change_taken_as_resolved": "0.8 eV"}}, "failed": {"a barrier's change between two metals on one substrate": "an error of 0.44 eV, against a bar of 0.40 and 0.38 for predicting no change", "work of separation": "an error in a change of 1.04 J/m², against a bar of 0.45 and 0.54 for predicting no change"}}, "warnings": ["Nothing tests how far the two crystals would react in time, or whether this interface could be grown. Other faces, endings or oxygen contents can give very different values."], "caution": "Some of these results are doubtful; see the notes after them.", "substrate": {"formula": "SrPo", "space_group": "Fm-3m", "lattice_lengths_A": [6.816, 6.816, 6.816], "face": "(100)", "cells_in_the_ending": 1, "outer_planes_before_relaxing": "SrPo, SrPo at 3.4 Å", "on_the_relaxed_bare_face": "each element's outermost atom lies at a depth of 0.0 Å for Po and 0.2 Å for Sr", "hse06_gap_eV": 1.49, "r2scan_rvv10_gap_without_spin_orbit_coupling_eV": 1.92, "spin_orbit_coupling_included": true, "bare_ionisation_energy_eV": 3.98, "bare_electron_affinity_eV": 2.49}, "film": {"formula": "TiAl", "space_group": "P4/mmm", "lattice_lengths_A": [2.806, 2.806, 4.061], "face": "(101)", "cells_in_the_ending": 1, "outer_planes_before_relaxing": "TiAl, TiAl at 2.3 Å", "on_the_relaxed_bare_face": "each element's outermost atom lies at a depth of 0.0 Å for Al and 0.1 Å for Ti", "note": "The lattice lengths are the unstrained crystal's, and the bare levels the strained film's.", "bare_work_function_eV": 4.47}, "fit": "5 cells of TiAl(101) on 3 of SrPo(100), with [10-1] along [011], in 69.7 Å² and 86 atoms; the film is strained by +3.0% and −2.4% in the plane and −0.3% along its normal", "values": {"electron_barrier_eV": 0.68, "hole_barrier_eV": 0.81, "work_of_separation_J_per_m2": 1.06, "shortest_distance_across_A": 2.97, "interface_dipole_eV": 1.31}, "standard_errors": {}, "definitions": {"electron_barrier_eV": "The substrate's conduction edge less the Fermi level.", "hole_barrier_eV": "The Fermi level less the substrate's valence edge.", "work_of_separation_J_per_m2": "The energy to part the interface into two relaxed slabs, with the film still strained.", "shortest_distance_across_A": "The shortest distance between an atom of the substrate and one of the film.", "interface_dipole_eV": "How far joining raises the film's levels against the substrate's, from where a common vacuum level puts them."}, "search": ["the learned potential PET-MAD, with D3's dispersion, relaxed 32 placings, and has a work of separation of 1.21 J/m² for this one", "SrPo ends, before relaxing and in one cell of its face, in SrPo, SrPo at 3.4 Å", "TiAl ends, before relaxing and in one cell of its face, in TiAl, TiAl at 2.3 Å", "TiAl's (101) is (111) on the fcc-like axes that are often used for it"], "other_endings": [], "bonding": "shortest distance across 2.97 Å (Ti–Po, the film's atom first); contacts within 1.17 times their covalent radii and 0.7 Å of both atoms' shortest: Ti–Po 5.7 per nm² at 2.97–3.17 Å, Al–Sr 5.7 per nm² at 3.17–3.42 Å, Ti–Sr 2.9 per nm² at 3.83–3.98 Å", "structure": {"cell_A": [[4.819, 0.0, 0.0], [0.0, 14.458, 0.0], [0.0, 0.0, 43.2]], "symbols": "Sr Po Sr Po Sr Po Sr Po Sr Po Sr Po Sr Po Sr Po Sr Po Sr Po Sr Po Sr Po Sr Po Sr Po Sr Po Sr Po Sr Po Sr Po Ti Al Ti Al Ti Al Ti Al Ti Al Ti Al Ti Al Ti Al Ti Al Ti Al Ti Al Ti Al Ti Al Ti Al Ti Al Ti Al Ti Al Ti Al Ti Al Ti Al Ti Al Ti Al Ti Al Ti Al Ti Al", "substrate_atoms": 36, "positions_from_the_learned_potential_A": [[2.4, 2.42, 7.08], [4.81, 4.83, 6.96], [4.82, 0.01, 10.38], [2.41, 2.41, 10.4], [2.41, 2.41, 13.77], [4.82, -0.0, 13.77], [0.0, 0.0, 17.18], [2.41, 2.41, 17.18], [2.42, 2.4, 20.56], [0.01, 14.46, 20.55], [0.01, 14.45, 23.9], [2.42, 2.32, 24.0], [2.4, 7.24, 7.08], [4.81, 9.65, 6.96], [4.82, 4.83, 10.38], [2.41, 7.23, 10.4], [2.41, 7.23, 13.77], [4.82, 4.82, 13.77], [-0.0, 4.82, 17.18], [2.41, 7.23, 17.18], [2.41, 7.23, 20.58], [0.0, 4.82, 20.58], [4.82, 4.78, 23.93], [2.39, 7.23, 24.17], [2.4, 12.06, 7.08], [4.81, 0.01, 6.96], [4.82, 9.65, 10.38], [2.41, 12.05, 10.4], [2.41, 12.05, 13.77], [4.82, 9.64, 13.77], [-0.0, 9.64, 17.18], [2.41, 12.05, 17.18], [2.42, 12.05, 20.55], [0.0, 9.62, 20.58], [0.0, 9.67, 23.92], [2.42, 12.11, 23.96], [0.94, 0.04, 36.12], [3.37, 1.48, 36.24], [2.54, 0.04, 33.85], [0.14, 1.49, 33.88], [4.14, 0.04, 31.57], [1.73, 1.49, 31.57], [0.96, 0.04, 29.3], [3.34, 1.48, 29.25], [2.47, 0.04, 26.92], [0.07, 1.47, 27.04], [0.94, 2.93, 36.12], [3.37, 4.37, 36.24], [2.54, 2.93, 33.85], [0.14, 4.38, 33.88], [4.14, 2.93, 31.57], [1.73, 4.38, 31.57], [0.94, 2.93, 29.28], [3.33, 4.37, 29.26], [2.49, 2.95, 26.91], [0.08, 4.39, 27.06], [0.94, 5.82, 36.12], [3.37, 7.27, 36.24], [2.54, 5.82, 33.85], [0.14, 7.27, 33.88], [4.14, 5.82, 31.57], [1.73, 7.27, 31.57], [0.94, 5.83, 29.3], [3.33, 7.27, 29.28], [2.5, 5.83, 26.98], [0.06, 7.27, 27.05], [0.94, 8.71, 36.12], [3.37, 10.16, 36.24], [2.54, 8.71, 33.85], [0.14, 10.16, 33.88], [4.14, 8.71, 31.57], [1.73, 10.16, 31.57], [0.94, 8.71, 29.31], [3.33, 10.17, 29.26], [2.5, 8.7, 26.98], [0.08, 10.15, 27.06], [0.94, 11.6, 36.12], [3.37, 13.05, 36.24], [2.54, 11.6, 33.85], [0.14, 13.05, 33.88], [4.14, 11.61, 31.57], [1.73, 13.05, 31.57], [0.94, 11.61, 29.28], [3.34, 13.06, 29.24], [2.49, 11.58, 26.89], [0.07, 13.06, 27.03]], "relaxed_positions_A": [[2.4, 2.42, 7.08], [4.81, 4.83, 6.96], [4.82, 0.01, 10.38], [2.41, 2.41, 10.4], [2.41, 2.41, 13.77], [4.82, 0.0, 13.77], [0.0, 0.0, 17.18], [2.41, 2.41, 17.18], [2.39, 2.39, 20.57], [-0.01, 14.45, 20.57], [-0.03, 14.44, 23.99], [2.38, 2.37, 23.94], [2.4, 7.24, 7.08], [4.81, 9.65, 6.96], [4.82, 4.83, 10.38], [2.41, 7.23, 10.4], [2.41, 7.23, 13.77], [4.82, 4.82, 13.77], [0.0, 4.82, 17.18], [2.41, 7.23, 17.18], [2.39, 7.22, 20.61], [-0.02, 4.83, 20.58], [4.79, 4.78, 23.94], [2.34, 7.23, 24.2], [2.4, 12.06, 7.08], [4.81, 0.01, 6.96], [4.82, 9.65, 10.38], [2.41, 12.05, 10.4], [2.41, 12.05, 13.77], [4.82, 9.64, 13.77], [0.0, 9.64, 17.18], [2.41, 12.05, 17.18], [2.39, 12.05, 20.56], [-0.02, 9.62, 20.57], [-0.03, 9.66, 23.93], [2.38, 12.05, 23.91], [0.97, 0.04, 36.15], [3.4, 1.48, 36.27], [2.57, 0.04, 33.89], [0.16, 1.49, 33.91], [4.17, 0.04, 31.61], [1.76, 1.49, 31.61], [0.94, 0.04, 29.35], [3.35, 1.51, 29.28], [2.51, 0.05, 27.06], [0.1, 1.47, 27.07], [0.97, 2.93, 36.15], [3.4, 4.38, 36.27], [2.57, 2.93, 33.89], [0.16, 4.38, 33.91], [4.17, 2.93, 31.61], [1.76, 4.38, 31.61], [0.94, 2.93, 29.32], [3.34, 4.37, 29.28], [2.52, 2.92, 26.87], [0.11, 4.38, 27.08], [0.97, 5.82, 36.15], [3.4, 7.27, 36.27], [2.57, 5.82, 33.89], [0.16, 7.27, 33.91], [4.17, 5.83, 31.61], [1.76, 7.27, 31.61], [0.93, 5.83, 29.33], [3.34, 7.27, 29.29], [2.53, 5.83, 26.99], [0.08, 7.27, 27.1], [0.97, 8.72, 36.15], [3.4, 10.16, 36.27], [2.57, 8.72, 33.89], [0.16, 10.16, 33.91], [4.17, 8.72, 31.61], [1.76, 10.17, 31.61], [0.93, 8.72, 29.33], [3.34, 10.18, 29.27], [2.53, 8.71, 26.99], [0.11, 10.16, 27.07], [0.97, 11.61, 36.15], [3.4, 13.05, 36.27], [2.57, 11.61, 33.89], [0.16, 13.06, 33.91], [4.17, 11.61, 31.61], [1.76, 13.06, 31.61], [0.94, 11.61, 29.31], [3.35, 13.04, 29.28], [2.51, 11.62, 26.85], [0.1, 13.07, 27.07]], "largest_force_eV_per_A": 0.03}, "notes_on_the_results": {"known_limit": "Against measurements of liquid metals on crystals with a gap, this method's works of separation did worse than predicting no change. They are those of ideal, clean faces, and can be many times the measured ones, above all on diamond, SiC and nitrides. SrPo's gap here, which adds spin–orbit shifts from r²SCAN in VASP to HSE06's edges at a set of k-points, is probably wider than HSE06's own. "}, "run_times": ["structure search with the learned potential PET-MAD and D3 (86 atoms): 87 s on 16 vCPUs (AMD EPYC).", "r²SCAN+rVV10 potentials and edges of a bulk crystal in our DFT code (2 atoms): 3 s on 16 vCPUs (AMD EPYC).", "HSE06 band edges of a bulk crystal in our DFT code (2 atoms): 10 s on 16 vCPUs (AMD EPYC).", "r²SCAN+rVV10 relaxation of a slab in our DFT code, 2 runs (36 to 86 atoms): 169 to 1,024 s each on 16 vCPUs (AMD EPYC).", "r²SCAN+rVV10 single point of a slab in our DFT code, 2 runs (36 to 86 atoms): 166 to 369 s each on 16 vCPUs (AMD EPYC).", "r²SCAN+rVV10 relaxation of a slab in our DFT code (50 atoms): 38 s on 16 vCPUs (Intel Xeon).", "r²SCAN+rVV10 single point of a slab in our DFT code (50 atoms): 21 s on 16 vCPUs (AMD EPYC)."]}